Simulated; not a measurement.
{"material": "Fm-3m CoO(100) on P6₃/mmc AgCoO₂(10-10)", "family": "junctions of semiconductors and insulators", "design": {"substrate": "AgCoO2", "film": "CoO", "fit": 1}, "method": "One abrupt interface between two stoichiometric slabs in vacuum, at 0 K, with the film strained to the substrate. Indices are on the axes of each space group's standard setting. Each crystal was relaxed beforehand in r²SCAN+rVV10 in VASP. The learned potential PET-MAD ranked its faces and endings, and with D3 chose the arrangement, and but for magnetic metals and some other magnets set the film's thinning and inner displacements and each slab's far face, which DFT holds as they are. r²SCAN+rVV10 in our DFT code (PAW, 480 eV, dipole correction) relaxed up to 6 Å on each side of the interface, and the same atoms of each slab alone, for up to three pairs of endings. The values are those of the pair with the highest work of separation less the cost of its two cuts, which is the potential's less what the bare slabs gain in DFT. Band edges are those of the unstrained bulk crystals in HSE06, plus any spin–orbit shift from r²SCAN in VASP, lined up by the atoms' potentials in each slab's middle, and followed to the interface along any field there.", "check_against_measurements": {"summary": "The valence offsets were compared with published measurements on 103 pairs, whatever face was measured, and the conduction offsets on 40, many of them derived from measured gaps. They were 0.91 and 0.93 eV off (root mean square). Half of the valence offsets were within 0.38 eV, but 19 missed by over 1 eV, and the worst by 3.9 eV. Sorted afterwards, those with a face that is said to be made neutral by a partly filled plane, or with a warning of a field, did no better than predicting no change, and those with a gap of over 6 eV were about 1.2 eV off. The work and the dipole are unchecked. About a fifth of the library was added after this comparison: most of its magnets, ordered alloys and semimetals, every crystal of over 24 atoms, and those with Pr, Nd or a noble gas.", "properties": {"valence offset": {"bar": "missed, with a mean error in a change of 0.92 eV, against a bar of 0.35 and 1.76 for predicting no change", "least_change_taken_as_resolved": "0.95 eV"}, "conduction offset": {"bar": "missed, with a mean error in a change of 0.70 eV, against a bar of 0.35 and 1.42 for predicting no change", "least_change_taken_as_resolved": "0.95 eV"}}}, "known_limit": "Our DFT code often warns that a k-mesh, which is shifted off Γ, lacks the crystal's symmetry. For 107 bulk crystals with that warning, the HSE06 gaps were within 0.1 eV of VASP's. Its effect on the slabs is untested.", "warnings": ["HSE06 can miss a magnet's gap by over 1 eV. It makes those of iron(III)'s and chromium(III)'s oxides too wide, and those of manganese(II)'s compounds too narrow.", "Nothing tests how far the two crystals would react in time, or whether this interface could be grown. Other faces, endings or oxygen contents can give very different values."], "caution": "Some of these results are doubtful; see the notes after them.", "substrate": {"formula": "AgCoO2", "space_group": "P6_3/mmc", "lattice_lengths_A": [2.853, 2.853, 12.242], "face": "(10-10)", "cells_in_the_ending": 1, "outer_planes_before_relaxing": "AgO₂, Co₂ at 0.8 Å, AgO₂ at 1.6 Å, AgO₂ at 2.5 Å", "on_the_relaxed_bare_face": "each element's outermost atom lies at a depth of 0.0 Å for Ag, 0.1 Å for O and 0.9 Å for Co", "hse06_gap_eV": 2.8, "r2scan_rvv10_gap_without_spin_orbit_coupling_eV": 1.12, "spin_orbit_coupling_included": true, "bare_ionisation_energy_eV": 6.59, "bare_electron_affinity_eV": 3.8}, "film": {"formula": "CoO", "space_group": "Fm-3m", "lattice_lengths_A": [4.215, 4.215, 4.215], "face": "(100)", "cells_in_the_ending": 1, "outer_planes_before_relaxing": "Co₂O₂, Co₂O₂ at 2.1 Å", "on_the_relaxed_bare_face": "each element's outermost atom lies at a depth of 0.0 Å for O and 0.0 Å for Co", "space_group_note": "The group is that without the spins. The cell was relaxed in a magnetic order of lower symmetry.", "note": "The lattice lengths are the unstrained crystal's, and the bare levels the strained film's.", "hse06_gap_eV": 3.61, "r2scan_rvv10_gap_without_spin_orbit_coupling_eV": 0.82, "spin_orbit_coupling_included": false, "bare_ionisation_energy_eV": 5.28, "bare_electron_affinity_eV": 1.67}, "fit": "2 cells of CoO(100) on 1 of AgCoO₂(10-10), with [011] along [1-210], in 34.9 Å² and 160 atoms; the film is strained by +2.8% and −4.3% in the plane and +0.5% along its normal", "values": {"valence_offset_eV": 0.53, "conduction_offset_eV": 1.35, "work_of_separation_J_per_m2": 1.22, "shortest_distance_across_A": 2.07, "interface_dipole_eV": -0.78, "alignment": "staggered (type II), with the lower conduction edge in AgCoO₂ and the higher valence edge in CoO"}, "standard_errors": {}, "definitions": {"valence_offset_eV": "The film's valence edge less the substrate's.", "conduction_offset_eV": "The film's conduction edge less the substrate's.", "work_of_separation_J_per_m2": "The energy to part the interface into two relaxed slabs, with the film still strained.", "shortest_distance_across_A": "The shortest distance between an atom of the substrate and one of the film.", "interface_dipole_eV": "How far joining raises the film's levels against the substrate's, from where a common vacuum level puts them."}, "search": ["the learned potential PET-MAD, with D3's dispersion, relaxed 32 placings, and has a work of separation of 1.05 J/m² for this one", "AgCoO₂ ends, before relaxing and in one cell of its face, in AgO₂, Co₂ at 0.8 Å, AgO₂ at 1.6 Å, AgO₂ at 2.5 Å", "CoO ends, before relaxing and in one cell of its face, in Co₂O₂, Co₂O₂ at 2.1 Å", "the potential has no spin, and was given Mg in place of Co"], "other_endings": [], "bonding": "shortest distance across 2.07 Å (Co–O, the film's atom first); contacts within 1.17 times their covalent radii and 0.7 Å of both atoms' shortest: Co–O 5.7 per nm² at 2.07–2.08 Å, Co–Ag 5.7 per nm² at 2.75–2.76 Å", "magnetism": ["bulk CoO is antiferromagnetic, with 2.6 µB on Co, which came lowest from 3 collinear starts in VASP's r²SCAN before it was relaxed; longer and non-collinear orders weren't tried, and the real crystal's may differ", "in our DFT code's spheres, which differ from VASP's, its magnetic atoms nearest the interface have 2.4 to 2.5 µB on Co, against 2.5 µB on Co at the bare face; inside the slab they have 2.5 µB on Co", "CoO's cells are counted as magnetic ones, and its slab's moments needn't cancel", "with spins started as in the bulk, the joined cell has 0.3 µB, and its parts 0.0"], "moments_of_the_structures_atoms_bohr_magnetons": [0.0, 0.0, -0.0, -0.0, -0.0, -0.0, -0.0, -0.0, -0.0, -0.0, 0.0, 0.0, 0.0, 0.0, 0.0, -0.0, 0.0, -0.0, 0.0, 0.0, 0.0, -0.0, -0.0, -0.0, 0.0, -0.0, -0.0, 0.0, 0.0, 0.0, -0.0, -0.0, -0.0, -0.0, -0.0, 0.0, 0.0, 0.0, -0.0, -0.0, 0.0, -0.0, -0.0, 0.0, 0.0, -0.0, -0.0, -0.0, 0.0, -0.0, -0.0, 0.01, 0.01, 0.0, -0.0, 0.0, -0.0, -0.0, -0.0, -0.0, 0.01, 0.0, -0.02, 0.01, -0.0, -0.01, -0.01, 0.05, 0.16, 0.0, -0.03, 0.01, 2.48, 0.04, -2.48, -0.04, 2.49, -0.02, -2.49, 0.02, 2.48, 0.0, -2.48, -0.0, 2.49, -0.0, -2.49, 0.0, 2.49, 0.0, -2.49, -0.0, 2.49, -0.0, -2.49, 0.0, 2.49, -0.0, -2.49, 0.0, 2.5, -0.0, -2.49, 0.0, 2.49, -0.01, -2.49, 0.0, 2.49, 0.01, -2.51, -0.0, 2.49, -0.07, -2.44, 0.03, 2.48, 0.04, -2.48, -0.04, 2.49, -0.02, -2.49, 0.02, 2.48, 0.0, -2.48, -0.0, 2.49, -0.0, -2.49, 0.0, 2.49, 0.0, -2.49, -0.0, 2.49, -0.0, -2.49, 0.0, 2.49, -0.0, -2.49, 0.0, 2.5, -0.0, -2.5, 0.0, 2.5, -0.01, -2.5, 0.01, 2.52, -0.02, -2.49, 0.01, 2.43, -0.01, -2.49, 0.06], "structure": {"cell_A": [[2.853, 0.0, 0.0], [0.0, 12.242, 0.0], [0.0, 0.0, 60.48]], "symbols": "Ag O O Co Co Ag O O Ag O O Co Co Ag O O Ag O O Co Co Ag O O Ag O O Co Co Ag O O Ag O O Co Co Ag O O Ag O O Co Co Ag O O Ag O O Co Co Ag O O Ag O O Co Co Ag O O Ag O O Co Co Ag O O Co O Co O Co O Co O Co O Co O Co O Co O Co O Co O Co O Co O Co O Co O Co O Co O Co O Co O Co O Co O Co O Co O Co O Co O Co O Co O Co O Co O Co O Co O Co O Co O Co O Co O Co O Co O Co O Co O Co O Co O Co O Co O Co O Co O", "substrate_atoms": 72, "positions_from_the_learned_potential_A": [[1.43, 3.07, 7.92], [1.42, 0.99, 8.0], [1.43, 5.14, 8.0], [2.85, 0.13, 8.79], [0.0, 6.0, 8.8], [1.43, 9.18, 9.51], [1.42, 11.29, 9.54], [1.43, 7.08, 9.54], [0.0, 3.06, 10.38], [2.85, 0.92, 10.45], [0.0, 5.2, 10.44], [1.42, 12.21, 11.23], [1.43, 6.15, 11.23], [0.0, 9.18, 12.02], [0.0, 11.28, 12.05], [0.0, 7.09, 12.06], [1.43, 3.06, 12.86], [1.43, 0.94, 12.87], [1.43, 5.18, 12.87], [0.0, 0.0, 13.69], [0.0, 6.12, 13.69], [1.43, 9.18, 14.52], [1.43, 11.28, 14.52], [1.43, 7.08, 14.52], [0.0, 3.06, 15.34], [0.0, 0.96, 15.34], [0.0, 5.16, 15.34], [1.43, 0.0, 16.16], [1.43, 6.12, 16.16], [2.85, 9.18, 16.99], [2.85, 11.28, 16.99], [2.85, 7.08, 16.99], [1.43, 3.06, 17.81], [1.43, 0.96, 17.81], [1.43, 5.16, 17.81], [0.0, 0.0, 18.63], [0.0, 6.12, 18.63], [1.43, 9.18, 19.46], [1.43, 11.28, 19.46], [1.43, 7.08, 19.46], [0.0, 3.06, 20.28], [0.0, 0.96, 20.28], [0.0, 5.16, 20.28], [1.43, 0.0, 21.1], [1.43, 6.12, 21.1], [2.85, 9.18, 21.93], [2.85, 11.28, 21.93], [2.85, 7.08, 21.93], [1.43, 3.06, 22.75], [1.43, 0.96, 22.75], [1.43, 5.16, 22.75], [0.0, 0.0, 23.58], [0.0, 6.12, 23.58], [1.43, 9.18, 24.36], [1.43, 11.3, 24.41], [1.43, 7.06, 24.41], [0.0, 3.06, 25.26], [0.0, 0.97, 25.22], [0.0, 5.15, 25.22], [1.43, 0.04, 26.04], [1.43, 6.09, 26.04], [0.0, 9.18, 26.75], [0.0, 11.34, 26.83], [2.85, 7.03, 26.83], [1.43, 3.06, 27.79], [1.43, 0.96, 27.74], [1.43, 5.17, 27.75], [0.0, 12.15, 28.47], [0.0, 6.22, 28.47], [1.43, 9.18, 29.09], [1.43, 11.24, 29.27], [1.43, 7.12, 29.27], [1.43, 4.61, 52.55], [0.0, 3.08, 52.56], [1.43, 1.55, 52.55], [0.0, 6.14, 52.56], [0.0, 3.08, 50.46], [1.43, 1.55, 50.44], [0.0, 6.14, 50.46], [1.43, 4.61, 50.44], [1.43, 1.55, 48.37], [0.01, 6.14, 48.35], [1.43, 4.61, 48.37], [0.01, 3.08, 48.35], [0.01, 6.14, 46.27], [1.43, 4.61, 46.27], [0.01, 3.08, 46.27], [1.43, 1.55, 46.27], [1.43, 4.61, 44.15], [0.01, 3.08, 44.15], [1.43, 1.55, 44.15], [0.01, 6.14, 44.15], [0.01, 3.07, 42.03], [1.43, 1.54, 42.03], [0.01, 6.13, 42.03], [1.43, 4.6, 42.03], [1.43, 1.54, 39.91], [0.01, 6.13, 39.91], [1.43, 4.6, 39.91], [0.01, 3.07, 39.91], [0.01, 6.13, 37.8], [1.43, 4.6, 37.8], [0.01, 3.07, 37.8], [1.43, 1.54, 37.8], [1.43, 4.61, 35.7], [0.01, 3.07, 35.75], [1.43, 1.53, 35.7], [0.01, 6.13, 35.73], [0.0, 3.07, 33.65], [1.43, 1.55, 33.67], [0.0, 6.14, 33.6], [1.43, 4.58, 33.67], [1.43, 7.55, 31.37], [0.0, 6.02, 31.57], [1.43, 4.56, 31.59], [0.0, 3.06, 31.55], [1.43, 10.73, 52.55], [0.0, 9.2, 52.56], [1.43, 7.67, 52.55], [0.0, 0.02, 52.56], [0.0, 9.2, 50.46], [1.43, 7.67, 50.44], [0.0, 0.02, 50.46], [1.43, 10.73, 50.44], [1.43, 7.67, 48.37], [0.01, 0.02, 48.35], [1.43, 10.73, 48.37], [0.01, 9.2, 48.35], [0.01, 0.02, 46.27], [1.43, 10.73, 46.27], [0.01, 9.2, 46.27], [1.43, 7.67, 46.27], [1.43, 10.73, 44.15], [0.01, 9.2, 44.15], [1.43, 7.67, 44.15], [0.01, 0.02, 44.15], [0.01, 9.19, 42.03], [1.43, 7.66, 42.03], [0.01, 0.01, 42.03], [1.43, 10.72, 42.03], [1.43, 7.66, 39.91], [0.01, 0.01, 39.91], [1.43, 10.72, 39.91], [0.01, 9.19, 39.91], [0.01, 0.0, 37.8], [1.43, 10.72, 37.8], [0.01, 9.19, 37.8], [1.43, 7.66, 37.8], [1.43, 10.7, 35.67], [0.01, 9.19, 35.72], [1.43, 7.67, 35.67], [0.01, 12.24, 35.73], [0.0, 9.19, 33.49], [1.43, 7.65, 33.6], [0.0, 12.23, 33.6], [1.43, 10.72, 33.6], [1.43, 1.57, 31.59], [0.0, 0.11, 31.57], [1.43, 10.83, 31.37], [0.0, 9.19, 31.44]], "relaxed_positions_A": [[1.43, 3.07, 7.92], [1.42, 0.99, 8.0], [1.43, 5.14, 8.0], [2.85, 0.13, 8.79], [0.0, 6.0, 8.8], [1.43, 9.18, 9.51], [1.42, 11.29, 9.54], [1.43, 7.08, 9.54], [0.0, 3.06, 10.38], [2.85, 0.92, 10.45], [0.0, 5.2, 10.44], [1.42, 12.21, 11.23], [1.43, 6.15, 11.23], [0.0, 9.18, 12.02], [0.0, 11.28, 12.05], [0.0, 7.09, 12.06], [1.43, 3.06, 12.86], [1.43, 0.94, 12.87], [1.43, 5.18, 12.87], [0.0, 0.0, 13.69], [0.0, 6.12, 13.69], [1.43, 9.18, 14.52], [1.43, 11.28, 14.52], [1.43, 7.08, 14.52], [0.0, 3.06, 15.34], [0.0, 0.96, 15.34], [0.0, 5.16, 15.34], [1.43, 0.0, 16.16], [1.43, 6.12, 16.16], [2.85, 9.18, 16.99], [2.85, 11.28, 16.99], [2.85, 7.08, 16.99], [1.43, 3.06, 17.81], [1.43, 0.96, 17.81], [1.43, 5.16, 17.81], [0.0, 0.0, 18.63], [0.0, 6.12, 18.63], [1.43, 9.18, 19.46], [1.43, 11.28, 19.46], [1.43, 7.08, 19.46], [0.0, 3.06, 20.28], [0.0, 0.96, 20.28], [0.0, 5.16, 20.28], [1.43, 0.0, 21.1], [1.43, 6.12, 21.1], [2.85, 9.18, 21.93], [2.85, 11.28, 21.93], [2.85, 7.08, 21.93], [1.43, 3.06, 22.75], [1.43, 0.96, 22.75], [1.43, 5.16, 22.75], [0.0, 0.0, 23.58], [0.0, 6.12, 23.58], [1.43, 9.18, 24.36], [1.43, 11.3, 24.41], [1.43, 7.06, 24.41], [0.0, 3.06, 25.27], [0.0, 0.97, 25.23], [-0.0, 5.15, 25.22], [1.43, 0.02, 26.06], [1.43, 6.1, 26.06], [0.0, 9.18, 26.76], [0.0, 11.31, 26.85], [2.85, 7.05, 26.84], [1.43, 3.06, 27.82], [1.43, 0.97, 27.77], [1.43, 5.15, 27.76], [0.0, 12.18, 28.54], [0.0, 6.17, 28.54], [1.43, 9.17, 29.11], [1.43, 11.25, 29.31], [1.43, 7.1, 29.33], [1.43, 4.63, 52.56], [0.0, 3.1, 52.58], [1.43, 1.57, 52.56], [0.0, 6.16, 52.58], [0.0, 3.1, 50.48], [1.43, 1.57, 50.46], [0.0, 6.16, 50.48], [1.43, 4.63, 50.46], [1.43, 1.57, 48.39], [0.0, 6.16, 48.37], [1.43, 4.63, 48.39], [0.0, 3.1, 48.37], [0.01, 6.16, 46.29], [1.43, 4.63, 46.29], [0.01, 3.1, 46.29], [1.43, 1.57, 46.29], [1.43, 4.63, 44.17], [0.01, 3.1, 44.17], [1.43, 1.57, 44.17], [0.01, 6.16, 44.17], [0.01, 3.1, 42.05], [1.43, 1.57, 42.05], [0.01, 6.16, 42.05], [1.43, 4.63, 42.05], [1.43, 1.56, 39.93], [0.01, 6.15, 39.93], [1.43, 4.62, 39.93], [0.01, 3.09, 39.93], [0.01, 6.15, 37.81], [1.43, 4.62, 37.81], [0.01, 3.09, 37.81], [1.43, 1.56, 37.81], [1.43, 4.61, 35.7], [0.0, 3.07, 35.72], [1.43, 1.54, 35.7], [0.0, 6.15, 35.7], [0.0, 3.08, 33.59], [1.43, 1.56, 33.61], [0.0, 6.13, 33.57], [1.43, 4.59, 33.63], [1.43, 7.56, 31.35], [0.0, 5.99, 31.52], [1.43, 4.54, 31.46], [0.0, 3.06, 31.45], [1.43, 10.75, 52.56], [0.0, 9.22, 52.58], [1.43, 7.69, 52.56], [0.0, 0.04, 52.58], [0.0, 9.22, 50.48], [1.43, 7.69, 50.46], [0.0, 0.04, 50.48], [1.43, 10.75, 50.46], [1.43, 7.69, 48.39], [0.0, 0.04, 48.37], [1.43, 10.75, 48.39], [0.0, 9.22, 48.37], [0.01, 0.04, 46.29], [1.43, 10.76, 46.29], [0.01, 9.22, 46.29], [1.43, 7.69, 46.29], [1.43, 10.75, 44.17], [0.01, 9.22, 44.17], [1.43, 7.69, 44.17], [0.01, 0.04, 44.17], [0.01, 9.22, 42.05], [1.43, 7.69, 42.05], [0.01, 0.04, 42.05], [1.43, 10.75, 42.05], [1.43, 7.68, 39.93], [0.01, 0.03, 39.93], [1.43, 10.74, 39.93], [0.01, 9.21, 39.93], [0.01, 0.03, 37.81], [1.43, 10.74, 37.81], [0.01, 9.21, 37.81], [1.43, 7.68, 37.81], [1.43, 10.72, 35.67], [0.01, 9.2, 35.67], [1.43, 7.68, 35.66], [0.01, 12.24, 35.7], [0.0, 9.2, 33.49], [1.43, 7.65, 33.54], [0.0, 12.26, 33.57], [1.43, 10.72, 33.53], [1.43, 1.55, 31.46], [0.0, 0.11, 31.48], [1.43, 10.79, 31.33], [0.0, 9.17, 31.44]], "largest_force_eV_per_A": 0.069}, "notes_on_the_results": {"warnings": ["The joined cell has next to no gap in r²SCAN, so the offsets depend on how the states there are filled.", "CoO's d shells can be filled in several ways of nearly equal energy, and no lower one was sought, in the bulk or in a slab. Its gap and the work are less sure for that."]}, "run_times": ["structure search with the learned potential PET-MAD and D3 (160 atoms): 433 s on 16 vCPUs (AMD EPYC).", "r²SCAN+rVV10 potentials and edges of a bulk crystal in our DFT code, 2 runs (4 to 8 atoms): 4 to 25 s each on 16 vCPUs (AMD EPYC).", "HSE06 band edges of a bulk crystal in our DFT code, 2 runs (4 to 8 atoms): 9 to 16 s each on 16 vCPUs (AMD EPYC, Intel Xeon).", "r²SCAN+rVV10 relaxation of a slab in our DFT code, 3 runs (72 to 160 atoms): 151 to 3,073 s each on 16 vCPUs (AMD EPYC, Intel Xeon).", "r²SCAN+rVV10 single point of a slab in our DFT code (160 atoms): 737 s on 60 vCPUs (AMD EPYC).", "r²SCAN+rVV10 single point of a slab in our DFT code, 2 runs (72 to 88 atoms): 70 to 200 s each on 16 vCPUs (AMD EPYC, Intel Xeon)."]}